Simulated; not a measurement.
{"formula": "FrBrCl", "space_group": "I4/mmm", "property": "Bader charges", "method": {"name": "r²SCAN+rVV10, with Bader's analysis of the density", "program": "our DFT code", "known_error": "In our tests on over 100 crystals, our DFT code's and VASP's mean charges of an element differed by 0.01 e in the median, and by about 0.3 e at most, in perchlorates, where our DFT code's match a calculation with all the electrons."}, "notes": ["A Bader charge is not an oxidation state: in a salt it's usually smaller, and in an alloy it also counts how the atoms share the space.", "Our own script averages the atoms' charges, and gives any maximum of the density on a bond between two like atoms of a non-metal or metalloid to those atoms.", "The values leave out spin–orbit coupling.", "The remaining notes are on the crystal's structure and ground state.", "Nearly all the compounds of Fr from which the hull is built are copies of like elements' compounds, so a missing competing phase is likelier than usual.", "The gap of a halide in r²SCAN+rVV10 is typically 25 to 35% too narrow, by our tests."], "structure": {"cell": {"a": 4.824, "c": 21.459}, "sites": [["Fr", "4e", 0, 0, 0.1498], ["Br", "4e", 0, 0, 0.4429], ["Cl", "4e", 0, 0, 0.3113]], "relaxed_in": "r²SCAN+rVV10", "starting_structure": "a guess, made by putting other elements into another crystal's structure, with its cell estimated from like compounds, by learned potentials and a fit to DFT's volumes"}, "values": {"mean_charges_e": {"Fr": 0.87, "Br": -0.16, "Cl": -0.71}, "mean_basin_volumes_Å3": {"Fr": 43.1, "Br": 38.3, "Cl": 35.0}}, "ground_state": {"method": "r²SCAN+rVV10", "program": "our DFT code", "energy_above_hull_meV_per_atom": 23, "magnetic_order": "none"}, "notes_on_the_results": {"notes": ["The basins leave out 7% of the cell, where the density is under 0.001 electrons per bohr³.", "The remaining notes are on the crystal's structure and ground state.", "The crystal's relaxation began in space group C2/m with 6 atoms in the primitive cell, and ended within 0.03 Å of the higher symmetry of space group I4/mmm."]}, "run_times": {"this_property": ["Our DFT code, r²SCAN+rVV10 single point with Bader charges (6 atoms, 144 k-points): 45 s on 4 vCPUs (Intel Xeon)."]}}